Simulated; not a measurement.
{"title": "Sb dissolved in Ti₂AlN", "series": ["Guests in Ti₂AlN, between the sites", "Guests in Ti₂AlN, on the Al site", "Guests in Ti₂AlN, on the N site", "Guests in Ti₂AlN, on the Ti site", "Sb in conducting nitrides, between the sites", "Sb in conducting nitrides, on a metal's site", "Sb in conducting nitrides, on a non-metal's site"], "method": "Plane-wave PAW DFT in our DFT code, in a neutral periodic cell of the ideal crystal, of fixed size, at 0 K, with no zero-point energy or spin–orbit coupling. The learned potential PET-OMat-S 1.0 proposed starting structures, and gives none of the values. r²SCAN relaxed them with quicker settings: a 2×2×2 k-mesh, a smearing of 0.2 eV, coarser grids, larger cores for a host's late metals, and plane waves that fade out around 390 eV. r²SCAN's energies are single points at those structures, on a 6×6×5 mesh (interpolated from a coarser one) with that cutoff at 510 eV and a search for lower electronic and magnetic states, and are extrapolated from a smearing of 0.1 eV to none. PBEsol, RPBE and optB86b-vdW gave single points on the coarse mesh, with spin only where r²SCAN has moments and with those structures stretched to each one's own lattice, and take r²SCAN's correction for the mesh.", "definitions": "A solution energy is that of putting one guest atom in the crystal, and is positive where that costs energy. The guest comes from rhombohedral Sb. A removed host atom joins its own pure element (hexagonal close-packed Ti; face-centred cubic Al; N₂ gas), so energies for different sites aren't for one equilibrium. A relaxation volume is by how much the defect would swell the crystal at a fixed shape (which the bulk modulus also assumes), from the cell's pressure. The strain energy is roughly what that swelling would take off the solution energy, and hasn't been taken off.", "known_errors": "These solution energies haven't been checked against measurements. In tests, a final mesh 1.6 times as dense moved 9 solution energies by 0.03 eV on average (0.9% of their size, and 0.06 eV at most). Cells of twice the size moved 15 solution energies by 0.05 eV on average (1.4% of their size, and 0.19 eV at most). VASP in our DFT code's place moved 9 solution energies by 0.01 eV on average (0.3% of their size, and 0.03 eV at most).", "host": {"name": "Ti₂AlN", "structure": "layered MAX phase", "space_group": "P6_3/mmc (194)", "r²SCAN lattice constants, Å": [2.977, 2.977, 13.621], "r²SCAN bulk modulus, GPa": 167, "supercell": "128 sites, at least 11.91 Å from their images", "formation energy, eV per atom": {"r²SCAN": -1.3, "PBEsol": -1.29, "RPBE": -1.07, "optB86b-vdW": -1.28}, "r²SCAN mean Bader charges, e": {"Ti": 1.36, "Al": -0.84, "N": -1.88}}, "sites": {"on the Ti site": {"solution energy, eV": {"against pure Ti": {"r²SCAN": 4.16, "PBEsol": 4.14, "RPBE": 3.91, "optB86b-vdW": 4.07}}, "agreement": "r²SCAN, PBEsol, RPBE and optB86b-vdW put it from 3.91 to 4.16 eV, a spread of 6% of r²SCAN's value.", "in r²SCAN": {"guest's nearest atoms' distances, Å": {"Al": [2.62, 2.62, 2.62], "N": [2.93, 2.93, 2.93], "Ti": [3.1, 3.1, 3.1, 3.1, 3.1, 3.1, 3.33]}, "guest's Bader charge, e": -1.45, "guest's Bader volume, Å³": 28.8, "guest's moment, μB": 0.0, "relaxation volume, Å³": 9.3, "those distances in the perfect crystal, Å": {"N": [2.08, 2.08, 2.08]}, "guest's distance from the site, Å": 1.01, "largest move of a host atom, Å": 0.53, "strain energy of the fixed cell, eV": 0.03, "atoms around the guest (x y z from it, Å)": "Al 1.93 1.11 -1.38; Al 0.00 -2.23 -1.38; Al -1.94 1.12 -1.38; N 1.54 -0.90 2.32; N 0.00 1.78 2.32; N -1.55 -0.89 2.32; Ti -1.48 -2.52 1.04; Ti -2.92 -0.02 1.04; Ti 2.92 -0.02 1.05; Ti 1.44 2.54 1.05; Ti 1.48 -2.52 1.04; Ti -1.44 2.54 1.04; Ti 0.00 0.00 -3.33"}}, "on the Al site": {"solution energy, eV": {"against pure Al": {"r²SCAN": 0.08, "PBEsol": -0.11, "RPBE": 0.16, "optB86b-vdW": 0.02}}, "agreement": "r²SCAN, PBEsol, RPBE and optB86b-vdW put it from -0.11 to 0.16 eV, a spread of 338% of r²SCAN's value, and differ on its sign.", "in r²SCAN": {"guest's nearest atoms' distances, Å": {"Ti": [2.83, 2.83, 2.83, 2.83, 2.83, 2.83], "Al": [3.09, 3.09, 3.09, 3.09, 3.09, 3.09]}, "guest's Bader charge, e": -1.57, "guest's Bader volume, Å³": 28.6, "guest's moment, μB": 0.0, "relaxation volume, Å³": 2.8, "those distances in the perfect crystal, Å": {"Ti": [2.82, 2.82, 2.82, 2.82, 2.82, 2.82], "Al": [2.98, 2.98, 2.98, 2.98, 2.98, 2.98]}, "guest's distance from the site, Å": 0.0, "largest move of a host atom, Å": 0.11, "strain energy of the fixed cell, eV": 0.0, "atoms around the guest (x y z from it, Å)": "Ti -1.50 -0.87 -2.23; Ti -1.50 -0.87 2.23; Ti 1.51 -0.87 2.23; Ti 0.00 1.74 2.23; Ti 0.00 1.74 -2.23; Ti 1.51 -0.87 -2.23; Al -1.56 2.66 0.00; Al 1.53 -2.68 0.00; Al 3.09 0.02 0.00; Al 1.56 2.66 0.00; Al -3.09 0.02 0.00; Al -1.53 -2.68 0.00"}}, "on the N site": {"solution energy, eV": {"against pure N": {"r²SCAN": 9.88, "PBEsol": 9.63, "RPBE": 8.78, "optB86b-vdW": 9.54}}, "agreement": "r²SCAN, PBEsol, RPBE and optB86b-vdW put it from 8.78 to 9.88 eV, a spread of 11% of r²SCAN's value.", "in r²SCAN": {"guest's nearest atoms' distances, Å": {"Ti": [2.41, 2.42, 2.42, 2.42, 2.42, 2.42], "N": [3.04, 3.04, 3.04, 3.04, 3.04, 3.04]}, "guest's Bader charge, e": -1.15, "guest's Bader volume, Å³": 21.9, "guest's moment, μB": 0.0, "relaxation volume, Å³": 28.8, "those distances in the perfect crystal, Å": {"Ti": [2.08, 2.08, 2.08, 2.08, 2.08, 2.08]}, "guest's distance from the site, Å": 0.0, "largest move of a host atom, Å": 0.34, "strain energy of the fixed cell, eV": 0.26, "atoms around the guest (x y z from it, Å)": "Ti 1.75 -1.02 1.32; Ti -0.01 2.02 1.33; Ti 0.01 -2.02 -1.32; Ti -1.75 1.01 -1.32; Ti -1.75 -1.01 1.32; Ti 1.75 1.01 -1.32; N 1.52 2.63 0.00; N -3.04 0.00 0.00; N 3.04 0.00 0.00; N -1.52 -2.64 0.00; N -1.52 2.64 0.00; N 1.52 -2.64 0.00"}}, "added, as an interstitial": {"solution energy, eV": {"r²SCAN": 2.2, "PBEsol": 2.14, "RPBE": 2.28, "optB86b-vdW": 2.14}, "agreement": "r²SCAN, PBEsol, RPBE and optB86b-vdW put it from 2.14 to 2.28 eV, a spread of 6% of r²SCAN's value.", "in r²SCAN": {"form": "The guest is on a site of Al, 0.01 Å from its centre. Empty or shared sites: Al (3.0 Å from the guest), Al (3.0 Å from the guest). An atom of Al (3.3 Å from the guest) lies off the sites, 2.33 Å from an atom of Al. An atom of Al (3.4 Å from the guest) lies off the sites, 2.33 Å from an atom of Al. An atom of Al (3.5 Å from the guest) lies off the sites, 2.33 Å from an atom of Al.", "guest's nearest atoms' distances, Å": {"Ti": [2.81, 2.81, 2.84, 2.84, 2.84, 2.84], "Al": [3.06, 3.06, 3.09, 3.09, 3.28, 3.44, 3.45]}, "guest's moment, μB": 0.0, "relaxation volume, Å³": 15.1, "atoms around the guest (x y z from it, Å)": "Ti 1.49 0.86 -2.22; Ti 1.49 0.86 2.22; Ti -1.52 0.86 -2.24; Ti -1.52 0.86 2.24; Ti -0.01 -1.75 -2.24; Ti -0.01 -1.75 2.24; Al -3.06 -0.03 0.00; Al -1.55 -2.64 0.00; Al -1.54 2.68 0.00; Al 1.55 -2.68 0.00; Al 2.84 1.65 0.00; Al 3.38 -0.62 0.00; Al 1.16 3.25 0.00", "strain energy of the fixed cell, eV": 0.07}}}, "run_times": ["r²SCAN relaxation of the perfect supercell, in our DFT code (128 atoms): 70 s on 16 vCPUs (AMD EPYC).", "r²SCAN single points at the full cutoff, on the fine mesh with a search for lower electronic states, and on the coarse mesh, in our DFT code (128 atoms): 373 s on 32 vCPUs (AMD EPYC).", "single points in PBEsol, RPBE, optB86b-vdW, in our DFT code (128 atoms): 147 s on 8 vCPUs (AMD EPYC).", "relaxations of a reference crystal or molecule in each functional, in our DFT code, 10 runs (1 to 8 atoms): 6 to 54 s each on 8 vCPUs (AMD EPYC, Intel Xeon).", "a search for single sites' forms with the learned potential PET-OMat-S 1.0, which only proposes structures, 3 runs (128 atoms): 48 to 61 s each on 4 vCPUs (Intel Xeon).", "r²SCAN relaxations of one site, in our DFT code, 3 runs (128 atoms): 106 to 133 s each on 8 vCPUs (AMD EPYC 9755).", "r²SCAN single points at the full cutoff, on the fine mesh with a search for lower electronic states, and on the coarse mesh, in our DFT code, 9 runs (128 to 129 atoms): 34 to 69 s each on one H100.", "single points in PBEsol, RPBE, optB86b-vdW, in our DFT code, 4 runs (128 to 129 atoms): 12 to 53 s each on one H100.", "a search for forms and paths with the learned potential PET-OMat-S 1.0, which only proposes structures (129 atoms): 2,119 s on 8 vCPUs (Intel Xeon).", "a stretch of the search for the lowest path, which is many r²SCAN relaxations and elastic bands, in our DFT code (129 atoms): 839 s on one H100."]}